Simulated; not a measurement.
{"series": "Adsorption of W(CO)6 on the hydroxylated (100) faces of Si and Ge", "what_changes": "the share of Ge", "about": "These values are gathered from the members' own records, and the series may have further members that aren't given here. A pair of members is compared in the methods that have both. The methods disagree on it if two put it in opposite orders, each by more than any stated margin, and it's otherwise too close to tell if one is within that margin. Signs are counted likewise. A percentage is null where the mean size is within the margin. Agreement between methods doesn't show that they're right.", "quantities": [{"quantity": "adsorption energy, in eV", "methods_and_checks": ["Plane-wave PAW DFT, with one adsorbate in a periodic slab's cell. A learned potential proposed the poses, r²SCAN+rVV10 relaxed the best, and the other functionals took its lowest structure, which they relaxed again on metals and left as it was elsewhere, so another form may be lower in them. Each value is for the lowest structure found in which the adsorbate stays whole, counted from the clean slab and the free adsorbate, and is negative for binding. A member that reacted in every start, or in effect in its lowest structure, is missing. Reactions weren't searched for and no barrier was calculated, so a member with no remark on a lower product may be only metastable too. Members can also differ in their cell, as each one's coverage shows, and unlike surfaces in their slab's thickness and in how fully they're ended."], "members": [{"member": "Si(100)-(2×1), with one OH and one H on each dimer, and every OH on the same side of the row", "note": "0.8 per nm²; no bond to the surface; counted from a metastable form of the clean slab; its class is unchecked against measurements", "r²SCAN+rVV10": -0.49, "rev-vdW-DF2": -0.4, "RPBE-D3": -0.44, "HSE06-D3": -0.59, "ωB97M-V": -0.57}, {"member": "Si₀.₅Ge₀.₅(100), with OH on each dimer's Si and H on its Ge, on alternate sides of the row", "note": "0.8 per nm²; hydrogen-bonded; its class is unchecked against measurements", "r²SCAN+rVV10": -0.63, "rev-vdW-DF2": -0.51, "RPBE-D3": -0.56, "HSE06-D3": -0.72, "ωB97M-V": -0.7}, {"member": "Ge(100)-(2×1), with one OH and one H on each dimer, and every OH on the same side of the row", "note": "0.8 per nm²; no bond to the surface, reaching below the outermost atoms; its class is unchecked against measurements", "r²SCAN+rVV10": -0.58, "rev-vdW-DF2": -0.46, "RPBE-D3": -0.51, "HSE06-D3": -0.67, "ωB97M-V": -0.64}], "agreement": {"margin": 0.05, "all methods": {"on_each_member's_sign": {"agree": 3, "disagree": 0}, "on_each_pair's_order": {"agree": 2, "disagree": 0, "too_close_to_tell": 1}}, "rev-vdW-DF2 against r²SCAN+rVV10": {"on_each_member's_sign": {"agree": 3, "disagree": 0}, "on_each_pair's_order": {"agree": 2, "disagree": 0, "too_close_to_tell": 1}, "mean_difference": 0.11, "mean_absolute_difference_as_percent_of_the_mean_size": 19.4, "mean_absolute_difference_in_changes_between_members_as_percent_of_their_mean_size": 21.4}, "RPBE-D3 against r²SCAN+rVV10": {"on_each_member's_sign": {"agree": 3, "disagree": 0}, "on_each_pair's_order": {"agree": 2, "disagree": 0, "too_close_to_tell": 1}, "mean_difference": 0.0633, "mean_absolute_difference_as_percent_of_the_mean_size": 11.2, "mean_absolute_difference_in_changes_between_members_as_percent_of_their_mean_size": 14.3}, "HSE06-D3 against r²SCAN+rVV10": {"on_each_member's_sign": {"agree": 3, "disagree": 0}, "on_each_pair's_order": {"agree": 2, "disagree": 0, "too_close_to_tell": 1}, "mean_difference": -0.0933, "mean_absolute_difference_as_percent_of_the_mean_size": 16.5, "mean_absolute_difference_in_changes_between_members_as_percent_of_their_mean_size": 7.1}, "ωB97M-V against r²SCAN+rVV10": {"on_each_member's_sign": {"agree": 3, "disagree": 0}, "on_each_pair's_order": {"agree": 2, "disagree": 0, "too_close_to_tell": 1}, "mean_difference": -0.07, "mean_absolute_difference_as_percent_of_the_mean_size": 12.4, "mean_absolute_difference_in_changes_between_members_as_percent_of_their_mean_size": 14.3}}}]}